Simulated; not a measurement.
{"film": "amorphous Ga–Zn oxide (Ga:Zn = 1:2)", "defect": "an added N₂ molecule", "series": "N₂ molecules in amorphous Ga–Zn oxide (Ga:Zn = 1:2), from site to site", "method": "Plane-wave PAW DFT in our DFT code, at the one k-point (¼, ¼, ¼) and at the film's own fixed lattice. r²SCAN found the structures, with the middle of a smooth cutoff at 330 eV in the searches and then at 540 eV. HSE06, DD-PBE0 and HISS are single points at those structures, at 510 eV. DD-PBE0 has 1/ε∞ = 0.302 of exact exchange, by the film's calculated ε∞, and HISS is a double range-separated hybrid. An even number of electrons was relaxed without spin, and then tested for a lower magnetic state in r²SCAN, but not in the hybrids. \"HSE06, relaxed\" is no single point, but has each structure converged again in HSE06. At each charge DFT relaxed starting structures about the site. Where a first round of those gave a form of the wanted sort, with an even number of electrons, a learned potential proposed more. The lowest form of that sort was taken, which needn't be the lowest in the cell. Where hops were searched, it then settled, step by step, into any lower minimum that it reaches with its charge kept, either over less than 0.2 eV or, if that minimum is no hop away, by a way no higher than its lowest hop. The film wasn't annealed about it. Only whole, neutral N₂ was searched. The first starts lay within about 3.5 Å of the chosen O, and were followed wherever they relaxed to. No dispersion correction was added, which would lower a molecule's energy in the film. Its turning and rattling are treated as harmonic vibrations, which is crude in a wide void. A formation energy counts from the free molecule at rest. The edges are from a 2×2×2 mesh through Γ. Electrons that spread over more than a quarter of the atoms are the band's, and give no value. Atoms' charges and spins, lengths and harmonic wavenumbers are r²SCAN's, the last with all but the defect's own atoms held. A free energy adds the ideal gases, those atoms' modes and an O₂'s spin states, less the chosen O's three modes for each O of the film that those atoms include or replace, and no other change in the film's vibrations or edges. To see whether the glass itself had relaxed, each of r²SCAN's forms was undone and relaxed, which can miss a gain. A form one hop away wasn't, and may include one. It's the end of a hop that was recorded, and others may end lower. In, Ga and Zn count as bonded to O, F or N within 2.65, 2.35 and 2.5 Å, and to Cl within 0.35 more. Two anions are bonded within 2.1 Å, or 2.3 with Cl. A metal's count of O leaves out an added O₂. Its bond to O is broken or made if it passes that length by 0.15 Å on both sides. Coordinates are in Å from the middle of the defect's anions, or from the O that has most of a lone hole, as are a form's distances to the chosen site and to other forms. The film's change leaves out any atom that is added or taken out, with its bonds.", "film's_making": "The film is modelled by 7 cubic, periodic and stoichiometric cells of 156 atoms, with no surface and no hydrogen of their own. A learned potential cooled each from a melt, at 30 K/ps from 1,900 to 700 K, at no pressure. Most compositions were cooled more slowly, but those like this one then tend to crystallise. 1 more of this film's cells was dropped for beginning to crystallise. r²SCAN relaxed the cells to zero pressure, though a cube keeps a shear stress of about 1 GPa, and aged them: it put a vacancy (neutral, and +2) or a proton at each O, or a hydride beside each metal atom, relaxed, undid that and relaxed again, and kept any form that was over 0.04 eV lower with no O–O or metal–metal bond. A wider search can still find lower ones. A sputtered or ALD film isn't made so, and its structure may differ.", "known_errors": "At 30 sites of ten such defects in three compositions, r²SCAN's search was repeated with up to twice the starts and other random shakes. Of their 55 forms, 51 kept their energy within 0.05 eV. The other four differed by 0.3 to 0.5 eV (20 to 35% of r²SCAN's mean gap), two each way, so a search can miss a lower form. In cells four times as large, relaxed again in r²SCAN at the lower cutoff and with no new search, 55 formation energies moved by 0.13 eV, and 39 levels by 0.12 (root mean squares; both about 9% of that gap). Those of charged added O, of two holes and of two trapped electrons moved by up to 0.5. At the same structures, 16 r²SCAN levels differed in VASP by 0.04 eV, and 47 formation energies by 0.08 (root mean squares; 3 and 6% of that gap).", "lab_check": "No energy or level of this defect in an amorphous film was compared with a measurement, so those and their trends with composition are unchecked.", "cell": {"atoms": "Ga24 Zn48 O84", "side_Å": 12.67, "film's_density_g/cm³": 5.14}, "site": "cell 5, site 115, an O that was chosen beside its cell's widest void", "cell's_gap_eV": {"r²SCAN": 1.56, "HSE06": 2.77, "DD-PBE0": 3.98, "HISS": 3.66, "HSE06, relaxed": 2.79}, "charges": [{"charge": "0", "starting_structures": "27", "it_is": "an N₂ molecule", "bonds": ["N–N at 1.093 Å"], "its_anions": [{"atom": "N", "its_metals_(and_how_many_O_each_has)": "Zn at 2.33 Å (3 O)", "Bader_charge_e": -0.04}, {"atom": "N", "its_metals_(and_how_many_O_each_has)": "none", "Bader_charge_e": 0.0}], "from_the_chosen_site_Å": 2.62, "film's_change": {"furthest_move": "O by 0.17 Å"}, "atoms_within_3.5_Å_xyz": "N 0.36 -0.40 0.09; N -0.36 0.40 -0.09; O -1.81 -1.40 -1.48; O 0.08 1.83 2.08; O 0.93 -0.41 -2.60; Zn 0.96 -2.28 1.33; Zn -1.63 2.28 1.23; O 0.29 -1.28 2.83; Ga -0.80 -0.95 -2.94; Zn 1.19 0.34 2.98; O 2.64 0.83 1.68; Ga 1.76 2.39 1.40", "its_own_atoms'_wavenumbers_cm⁻¹": [2405, 238, 219, 178, 119, 89], "formation_energy_eV": {"r²SCAN": 0.19, "HSE06": 0.52, "DD-PBE0": 0.49, "HISS": 0.41, "HSE06, relaxed": 0.52}, "to_add_for_a_free_energy_eV": {"against": "1 bar of N₂", "100 °C": 0.58}}], "note_on_the_runs": "A run of rough relaxations has up to four, with the time of all and the steps of the longest.", "run_times": ["rough r²SCAN relaxations of a search, in our DFT code, 9 runs (156 to 158 atoms): 55 to 1,645 s each on 4 vCPUs (AMD EPYC, Intel Xeon).", "relaxations with a learned potential, and not DFT (158 atoms): 7 s on one shared H100.", "r²SCAN relaxation and single point, in our DFT code, 2 runs (156 to 158 atoms): 117 to 241 s each on 8 vCPUs (AMD EPYC).", "single points in HSE06, DD-PBE0, HISS, with the search for lower states, in our DFT code, 2 runs (156 to 158 atoms): 38 to 43 s each on one H100.", "HSE06 relaxation and single point, in our DFT code, 2 runs (156 to 158 atoms): 24 to 41 s each on one H100.", "r²SCAN force constants by finite differences, in our DFT code, 2 runs (156 to 158 atoms): 205 to 423 s each on 8 vCPUs (AMD EPYC).", "the molecule N₂ in each method, with its modes, in our DFT code (2 atoms): 148 s on 8 vCPUs (AMD EPYC).", "single points in r²SCAN, HSE06, DD-PBE0, HISS, with the search for lower states, in our DFT code (156 atoms): 116 s on one H100.", "single points in HSE06, with the search for lower states, in our DFT code (156 atoms): 42 s on one H100."]}